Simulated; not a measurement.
{"formula": "Rb2Li14Pd3O14", "space_group": "Immm", "property": "effective masses", "method": {"name": "r²SCAN without spin–orbit coupling or phonons, as the bare bands' conductivity masses, averaged over each edge's carriers at 300 K", "program": "The DFT code and BoltzTraP2 26.3.1"}, "notes": ["A carrier's mass is the harmonic mean over directions.", "The distance to the next band is the least at one k-point, among the states within 0.1 eV of the edge.", "Coordinates of k are in the reciprocal axes of the conventional cell.", "The remaining notes are on the crystal's structure and ground state.", "In our tests on compounds of Rh, Ir, Pd, Pt or Au with oxygen or a halogen, the gap in r²SCAN was typically 30 to 50% narrower than HSE06's, which may itself be too wide."], "caution": "Some of these results are doubtful; see the notes after them.", "values": {"electron_mass_mₑ": 8.1, "electron_masses_by_direction_mₑ": {"along a": 4.6, "along c": 12, "along b": 14}, "electron_density_of_states_mass_mₑ": 8.0, "effective_density_of_conduction_states_at_300_K_per_cm3": 5.6e+20, "conduction_bottom_at": "zone-boundary point k = (0, 0.5, 0.5)", "distance_to_the_next_conduction_band_eV": 0.0, "hole_mass_mₑ": 6.4, "hole_masses_by_direction_mₑ": {"along a": 4.0, "along b": 5.1, "along c": 40}, "hole_density_of_states_mass_mₑ": 8.1, "effective_density_of_valence_states_at_300_K_per_cm3": 5.8e+20, "valence_top_at": "zone-boundary point k = (0.5, 0.5, 0)", "distance_to_the_next_valence_band_eV": 0.04}, "structure": {"cell": {"a": 7.146, "b": 7.573, "c": 12.159}, "sites": [["Rb", "4e", 0.2603, 0, 0], ["Li", "4g", 0, 0.3335, 0], ["Li", "8l", 0, 0.3513, 0.2682], ["Li", "16o", 0.232, 0.339, 0.1366], ["Pd", "2c", 0.5, 0.5, 0], ["Pd", "4i", 0, 0, 0.2408], ["O", "4f", 0.2131, 0.5, 0], ["O", "8l", 0, 0.1762, 0.3749], ["O", "8l", 0, 0.2037, 0.1338], ["O", "8m", 0.2856, 0, 0.2438]], "relaxed_in": "r²SCAN", "starting_structure": "a guess, made by putting other elements into another crystal's structure, and relaxing or resizing it with learned potentials"}, "ground_state": {"method": "r²SCAN", "program": "dft", "energy_above_hull_meV_per_atom": 7, "magnetic_order": "none"}, "notes_on_the_results": {"notes": ["HSE06 puts the valence top at zone-boundary point k = (0.5, 0.5, 0.5), so the holes' masses may differ from these.", "The gap of these bands, 1.53 eV, is well under HSE06's with spin–orbit coupling, 2.84, so their edges may be other states than the real ones, or have other shapes."], "on_the_method": {"known_error": "We have no test on bands as narrow as its electrons' and holes', whose masses depend strongly on the functional, and whose real carriers often hop as small polarons."}}, "run_times": {"this_property": ["r²SCAN single point with band energies, 5 runs (33 atoms, 32 k-points): from 8 s (bands at 38 k-points) to 39 s (bands at 320 k-points) on 16 vCPUs, summing to 2.3 min.", "r²SCAN single point with band energies (33 atoms, 32 k-points, bands at 5 k-points): 21 s on 4 vCPUs (Intel Xeon).", "BoltzTraP2, band interpolation and Boltzmann transport (33 atoms, 10 bands, 489 irreducible k-points): 20 s on 4 vCPUs (AMD EPYC).", "Together these used 40 vCPU-minutes."]}}